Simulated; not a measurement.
{"material": "I4₁/amd Sn(101) on Ia-3 Dy₂O₃(110)", "family": "metals on semiconductors and insulators", "design": {"substrate": "Dy2O3", "film": "Sn", "fit": 1}, "method": "One abrupt interface between two stoichiometric slabs in vacuum, at 0 K, with the film strained to the substrate. Indices are on the axes of each space group's standard setting. Each crystal was relaxed beforehand in r²SCAN+rVV10 in VASP. The learned potential PET-MAD ranked its faces and endings, and with D3 chose the arrangement, and but for magnetic metals and some other magnets set the film's thinning and inner displacements and each slab's far face, which DFT holds as they are. r²SCAN+rVV10 in our DFT code (PAW, 480 eV, dipole correction) relaxed up to 6 Å on each side of the interface, and the same atoms of each slab alone, for up to three pairs of endings. The values are those of the pair with the highest work of separation less the cost of its two cuts, which is the potential's less what the bare slabs gain in DFT. Band edges are those of the unstrained bulk crystals in HSE06, plus any spin–orbit shift from r²SCAN in VASP, lined up by the atoms' potentials in each slab's middle, and followed to the interface along any field there.", "check_against_measurements": {"summary": "The barriers were compared with published measurements on 249 pairs, whatever face was measured and with a pair's two barriers related by its measured gap, and were 0.45 eV off for electrons and 0.53 for holes (root mean square), with the largest misses on wide gaps. Their differences between two substrates under one metal beat predicting none, though for electrons only narrowly without the gaps of over 5 eV, but those between two metals on one substrate didn't: they were 0.44 eV off against 0.38, though 70% of those measured at 0.2 eV or more had the right sign. The works were compared with those of 62 pairs, mostly from liquid drops on ceramics or glass and then raised by 28% (the median by which the solid metals' calculated surface energies exceed their liquids' measured surface tensions), and were 0.76 J/m² too high on average, most of all on nitrides, SiC and diamond, and their differences were worse than predicting none (1.04 against 0.54 J/m²). The dipole is unchecked. Where two metals' barriers were calculated to differ by 0.65 eV or more, the measured difference was typically a third of that, so a ranking of metals is the calculation's, and may not hold in real contacts. The 25 electron barriers that were calculated at 0.6 eV or less, with 1.5 eV or more for holes, were 0.5 eV too low on average. About a fifth of the library was added after this comparison: most of its magnets, ordered alloys and semimetals, every crystal of over 24 atoms, and those with Pr, Nd or a noble gas. Eleven electron barriers with those metals, seven of them Cr's, were then 0.77 eV off, or 0.43 without Cr on BN, which was 2.2 eV too low. Three more were stopped unfinished.", "properties": {"electron barrier": {"bar": "missed, with an error in a change of substrate of 0.63 eV, against a bar of 0.40 and 1.31 for predicting no change", "least_change_taken_as_resolved": "0.65 eV"}, "hole barrier": {"bar": "missed, with an error in a change of substrate of 0.80 eV, against a bar of 0.40 and 1.71 for predicting no change", "least_change_taken_as_resolved": "0.8 eV"}}, "failed": {"a barrier's change between two metals on one substrate": "an error of 0.44 eV, against a bar of 0.40 and 0.38 for predicting no change", "work of separation": "an error in a change of 1.04 J/m², against a bar of 0.45 and 0.54 for predicting no change"}}, "known_limit": "Against measurements of liquid metals on crystals with a gap, this method's works of separation did worse than predicting no change. They are those of ideal, clean faces, and can be many times the measured ones, above all on diamond, SiC and nitrides. Where our DFT code holds a lanthanide's 4f shell in the core, it uses pslibrary's PAW files with an added f projector. That projector was set by agreement with VASP, so a repeat in VASP isn't wholly independent.", "warnings": ["The 4f electrons of Dy are held in the core, as for a trivalent atom, by pslibrary's PAW files with an added f projector that was set by agreement with VASP.", "Only those faces of Dy₂O₃ that have small cells were tried, so it may have one of lower energy.", "Nothing tests how far the two crystals would react in time, or whether this interface could be grown. Other faces, endings or oxygen contents can give very different values."], "caution": "Some of these results are doubtful; see the notes after them.", "substrate": {"formula": "Dy2O3", "space_group": "Ia-3", "lattice_lengths_A": [10.57, 10.57, 10.57], "face": "(110)", "cells_in_the_ending": 1, "outer_planes_before_relaxing": "DyO₃, Dy₃O₂ at 0.4 Å, O at 0.6 Å, Dy₃O₃ at 2.1 Å", "on_the_relaxed_bare_face": "each element's outermost atom lies at a depth of 0.0 Å for O and 0.2 Å for Dy", "hse06_gap_eV": 5.49, "r2scan_rvv10_gap_without_spin_orbit_coupling_eV": 4.43, "spin_orbit_coupling_included": true, "bare_ionisation_energy_eV": 6.06, "bare_electron_affinity_eV": 0.56}, "film": {"formula": "Sn", "space_group": "I4_1/amd", "lattice_lengths_A": [5.836, 5.836, 3.185], "face": "(101)", "cells_in_the_ending": 1, "outer_planes_before_relaxing": "Sn, Sn at 0.7 Å, Sn at 2.8 Å", "note": "The lattice lengths are the unstrained crystal's, and the bare levels the strained film's.", "bare_work_function_eV": 4.18}, "fit": "4 cells of Sn(101) on 1 of Dy₂O₃(110), with [1-3-1] along [1-1-1], in 79.0 Å² and 140 atoms; the film is strained by +4.1% and −2.3% in the plane and −0.5% along its normal", "values": {"electron_barrier_eV": 1.68, "hole_barrier_eV": 3.81, "work_of_separation_J_per_m2": 0.91, "shortest_distance_across_A": 2.16, "interface_dipole_eV": 1.93}, "standard_errors": {"work_of_separation_J_per_m2": 0.01, "electron_barrier_eV": 0.14, "hole_barrier_eV": 0.14, "interface_dipole_eV": 0.04}, "definitions": {"electron_barrier_eV": "The substrate's conduction edge less the Fermi level.", "hole_barrier_eV": "The Fermi level less the substrate's valence edge.", "work_of_separation_J_per_m2": "The energy to part the interface into two relaxed slabs, with the film still strained.", "shortest_distance_across_A": "The shortest distance between an atom of the substrate and one of the film.", "interface_dipole_eV": "How far joining raises the film's levels against the substrate's, from where a common vacuum level puts them.", "standard_errors": "Rough allowances for tied endings, a field in a slab, charge in r²SCAN's bands or a semimetal's gap on the k-mesh. They aren't statistical, and leave out the method's own error."}, "search": ["the learned potential PET-MAD, with D3's dispersion, relaxed 64 placings of 2 pairs of endings, and has a work of separation of 0.94 J/m² for this one", "Dy₂O₃ ends, before relaxing and in one cell of its face, in DyO₃, Dy₃O₂ at 0.4 Å, O at 0.6 Å, Dy₃O₃ at 2.1 Å", "Sn ends, before relaxing and in one cell of its face, in Sn, Sn at 0.7 Å, Sn at 2.8 Å", "the potential has no spin, and was given Y in place of Dy"], "other_endings": ["in the same DFT with Dy₂O₃ ending in Dy₃O₃, DyO₃ at 0.4 Å, DyO₃ at 1.9 Å, Dy₃O₂ at 2.2 Å, which ranks 0.02 J/m² behind: electron barrier 1.95 eV, hole barrier 3.54 eV, dipole +1.86 eV and work of separation 0.89 J/m², with a bare ionisation energy of 5.86 eV for Dy₂O₃ and Sn–O nearest across (its joined cell's furthest atom, of Sn, moved 0.93 Å)", "another pair of endings ties with the first, in this ranking or in the potential's alone, so its values could have come first"], "bonding": "shortest distance across 2.16 Å (Sn–O, the film's atom first); contacts within 1.17 times their covalent radii and 0.7 Å of both atoms' shortest: Sn–O 3.8 per nm² at 2.16–2.28 Å, Sn–Dy 6.3 per nm² at 3.24–3.66 Å", "structure": {"cell_A": [[9.154, 0.0, 0.0], [-3.051, 8.63, 0.0], [0.0, 0.0, 44.8]], "symbols": "Dy O O O Dy Dy O O O Dy O Dy O O Dy Dy O O Dy O Dy O O O Dy Dy O O O Dy O Dy O O Dy Dy O O Dy O Dy O O O Dy Dy O O O Dy O Dy O O Dy Dy O O Dy O Dy O O O Dy Dy O O O Dy O Dy O O Dy Dy O O Dy O Dy O O O Dy Dy O O O Dy O Dy O O Dy Dy O O Dy O Sn Sn Sn Sn Sn Sn Sn Sn Sn Sn Sn Sn Sn Sn Sn Sn Sn Sn Sn Sn Sn Sn Sn Sn Sn Sn Sn Sn Sn Sn Sn Sn Sn Sn Sn Sn Sn Sn Sn Sn", "substrate_atoms": 100, "positions_from_the_learned_potential_A": [[1.73, 5.12, 6.95], [5.41, 7.99, 6.92], [5.15, 0.82, 6.91], [3.92, 5.13, 6.99], [4.37, 2.92, 7.15], [-1.75, 7.25, 7.17], [6.48, 3.27, 7.3], [2.04, 3.06, 7.24], [-0.43, 5.51, 7.12], [7.3, 1.18, 7.33], [-0.76, 8.54, 8.54], [4.39, 6.59, 8.53], [2.03, 6.39, 8.66], [-0.49, 2.27, 8.82], [-1.5, 4.28, 8.79], [1.5, 8.61, 8.85], [6.59, 6.32, 8.94], [4.01, 2.17, 9.18], [1.68, 2.01, 9.14], [6.78, 0.09, 9.19], [-1.33, 7.39, 10.56], [6.59, 3.24, 10.6], [4.06, 5.6, 10.58], [-0.47, 5.25, 10.69], [1.72, 5.67, 10.78], [7.81, 1.36, 10.77], [2.05, 3.47, 10.85], [0.83, 7.83, 10.93], [0.85, 0.79, 10.94], [4.39, 3.39, 11.0], [3.9, 8.62, 12.32], [7.43, 4.45, 12.4], [-2.32, 6.71, 12.41], [3.78, 1.84, 12.55], [4.58, 6.47, 12.64], [1.53, 2.16, 12.64], [-0.73, 2.48, 12.73], [2.32, 6.24, 12.87], [1.72, 8.49, 12.88], [5.25, 4.32, 12.96], [7.82, 0.94, 14.26], [2.2, 3.51, 14.34], [-0.85, 5.11, 14.35], [1.0, 0.86, 14.43], [-1.72, 7.27, 14.51], [4.38, 2.96, 14.51], [0.47, 7.7, 14.58], [5.11, 7.37, 14.66], [5.63, 1.09, 14.67], [1.33, 5.53, 14.75], [5.38, 4.23, 16.05], [1.33, 2.3, 16.13], [8.16, 2.11, 16.14], [2.58, 6.61, 16.29], [4.58, 0.0, 16.37], [-1.53, 4.32, 16.37], [3.53, 2.02, 16.46], [-2.05, 6.52, 16.61], [4.77, 6.33, 16.61], [0.73, 4.4, 16.69], [4.77, 3.1, 18.0], [0.47, 7.54, 18.08], [1.0, 1.26, 18.09], [5.63, 0.93, 18.17], [7.82, 1.36, 18.24], [1.72, 5.67, 18.24], [5.11, 7.77, 18.32], [6.95, 3.52, 18.4], [3.9, 5.12, 18.41], [-1.72, 7.69, 18.48], [0.84, 4.32, 19.82], [4.38, 0.13, 19.87], [3.78, 2.39, 19.9], [6.83, 6.16, 20.07], [1.53, 2.15, 20.09], [4.58, 6.47, 20.09], [2.34, 6.8, 20.19], [8.43, 1.92, 20.37], [-1.33, 4.19, 20.33], [-0.87, 8.63, 20.44], [1.73, 5.27, 21.75], [5.22, 7.81, 21.89], [5.27, 0.83, 21.85], [4.05, 5.17, 21.89], [4.41, 3.0, 21.97], [-1.72, 7.3, 22.05], [6.63, 3.4, 22.14], [2.05, 3.04, 22.15], [-0.48, 5.4, 22.2], [7.44, 1.22, 22.22], [2.37, 0.03, 23.42], [4.29, 6.65, 23.58], [2.1, 6.61, 23.42], [-0.47, 2.26, 23.85], [-1.44, 4.34, 23.81], [1.51, 8.62, 23.81], [6.47, 6.17, 23.97], [4.06, 2.25, 24.05], [1.78, 1.98, 24.01], [6.84, 0.16, 24.2], [5.02, 3.21, 37.89], [6.37, 6.97, 37.18], [5.54, 4.68, 35.27], [-2.3, 8.37, 34.47], [6.01, 6.2, 32.49], [5.04, 3.42, 31.66], [-2.64, 7.71, 29.65], [5.52, 4.92, 28.92], [1.01, 0.55, 27.02], [6.32, 6.5, 26.18], [3.49, 7.52, 37.89], [7.9, 2.65, 37.18], [7.07, 0.37, 35.27], [-0.78, 4.05, 34.47], [7.53, 1.88, 32.49], [3.52, 7.73, 31.66], [-1.02, 3.31, 29.69], [7.02, 0.61, 28.92], [-0.73, 4.66, 27.05], [7.61, 1.48, 25.68], [1.21, 1.05, 37.89], [2.56, 4.81, 37.18], [1.73, 2.53, 35.27], [3.04, 6.21, 34.47], [2.19, 4.04, 32.49], [1.23, 1.26, 31.66], [2.7, 5.61, 29.78], [1.82, 2.93, 28.72], [3.36, 6.81, 27.03], [2.02, 4.45, 26.04], [-0.32, 5.36, 37.89], [4.08, 0.5, 37.18], [0.2, 6.84, 35.27], [4.56, 1.9, 34.47], [0.67, 8.35, 32.49], [-0.3, 5.57, 31.66], [4.1, 1.26, 29.81], [0.13, 6.83, 28.88], [4.86, 3.1, 25.88], [4.1, 0.37, 26.99]], "relaxed_positions_A": [[1.73, 5.12, 6.95], [5.41, 7.99, 6.92], [5.15, 0.82, 6.91], [3.92, 5.13, 6.99], [4.37, 2.92, 7.15], [-1.75, 7.25, 7.17], [6.48, 3.27, 7.3], [2.04, 3.06, 7.24], [-0.43, 5.51, 7.12], [7.3, 1.18, 7.33], [-0.76, 8.54, 8.54], [4.39, 6.59, 8.53], [2.03, 6.39, 8.66], [-0.49, 2.27, 8.82], [-1.5, 4.28, 8.79], [1.5, 8.61, 8.85], [6.59, 6.32, 8.94], [4.01, 2.17, 9.18], [1.68, 2.01, 9.14], [6.78, 0.09, 9.19], [-1.33, 7.39, 10.56], [6.59, 3.24, 10.6], [4.06, 5.6, 10.58], [-0.47, 5.25, 10.69], [1.72, 5.67, 10.78], [7.81, 1.36, 10.77], [2.05, 3.47, 10.85], [0.83, 7.83, 10.93], [0.85, 0.79, 10.94], [4.39, 3.39, 11.0], [3.9, 8.62, 12.32], [7.43, 4.45, 12.4], [-2.32, 6.71, 12.41], [3.78, 1.84, 12.55], [4.58, 6.47, 12.64], [1.53, 2.16, 12.64], [-0.73, 2.48, 12.73], [2.32, 6.24, 12.87], [1.72, 8.49, 12.88], [5.25, 4.32, 12.96], [7.82, 0.94, 14.26], [2.2, 3.51, 14.34], [-0.85, 5.11, 14.35], [1.0, 0.86, 14.43], [-1.72, 7.27, 14.51], [4.38, 2.96, 14.51], [0.47, 7.7, 14.58], [5.11, 7.37, 14.66], [5.63, 1.09, 14.67], [1.33, 5.53, 14.75], [5.38, 4.23, 16.05], [1.33, 2.3, 16.13], [8.16, 2.11, 16.14], [2.58, 6.61, 16.29], [4.58, 0.0, 16.37], [-1.53, 4.32, 16.37], [3.53, 2.02, 16.46], [-2.05, 6.52, 16.61], [4.77, 6.33, 16.61], [0.73, 4.4, 16.69], [4.77, 3.1, 18.0], [0.47, 7.54, 18.08], [1.0, 1.26, 18.09], [5.63, 0.93, 18.17], [7.82, 1.36, 18.24], [1.72, 5.67, 18.24], [5.11, 7.77, 18.32], [6.95, 3.52, 18.4], [3.9, 5.12, 18.41], [-1.72, 7.69, 18.48], [0.84, 4.31, 19.79], [4.37, 0.13, 19.87], [3.78, 2.39, 19.88], [6.83, 6.16, 20.05], [1.53, 2.15, 20.1], [4.58, 6.48, 20.11], [2.33, 6.79, 20.17], [8.43, 1.92, 20.34], [-1.32, 4.19, 20.34], [-0.87, 8.63, 20.41], [1.74, 5.28, 21.75], [5.22, 7.81, 21.87], [5.26, 0.83, 21.83], [4.05, 5.18, 21.88], [4.4, 3.0, 21.96], [-1.73, 7.28, 22.05], [6.63, 3.4, 22.1], [2.06, 3.04, 22.12], [-0.48, 5.38, 22.18], [7.43, 1.22, 22.22], [2.37, 0.04, 23.37], [4.32, 6.66, 23.58], [2.12, 6.63, 23.38], [-0.47, 2.27, 23.81], [-1.48, 4.35, 23.79], [1.5, 8.63, 23.79], [6.49, 6.19, 23.87], [4.05, 2.25, 24.0], [1.77, 1.99, 23.99], [6.84, 0.17, 24.18], [5.0, 3.28, 37.88], [6.36, 7.04, 37.17], [5.53, 4.75, 35.26], [-2.32, 8.44, 34.46], [5.99, 6.27, 32.48], [5.03, 3.49, 31.65], [-2.66, 7.72, 29.68], [5.53, 4.91, 28.94], [1.12, 0.51, 27.01], [6.25, 6.45, 26.27], [3.48, 7.59, 37.88], [7.88, 2.72, 37.17], [7.05, 0.44, 35.26], [-0.79, 4.12, 34.46], [7.52, 1.95, 32.48], [3.5, 7.8, 31.65], [-1.08, 3.33, 29.7], [7.05, 0.61, 29.02], [-0.69, 4.62, 27.04], [7.66, 1.49, 25.68], [1.19, 1.12, 37.88], [2.54, 4.88, 37.17], [1.71, 2.6, 35.26], [3.02, 6.28, 34.46], [2.18, 4.11, 32.48], [1.21, 1.33, 31.65], [2.74, 5.65, 29.77], [1.78, 2.9, 28.77], [3.26, 6.91, 27.08], [2.08, 4.42, 26.11], [-0.34, 5.43, 37.88], [4.07, 0.57, 37.17], [0.19, 6.91, 35.26], [4.55, 1.97, 34.46], [0.65, 8.42, 32.48], [-0.31, 5.64, 31.65], [4.16, 1.28, 29.83], [0.09, 6.8, 28.86], [4.86, 3.19, 25.79], [4.15, 0.45, 27.04]], "largest_force_eV_per_A": 0.035}, "notes_on_the_results": {"warnings": ["The joined cell has rearranged, moving an atom of Sn in Sn by 1.2 Å, and another search could end elsewhere."]}, "run_times": ["structure search with the learned potential PET-MAD and D3 (140 atoms): 302 s on 16 vCPUs (Intel Xeon).", "r²SCAN+rVV10 potentials and edges of a bulk crystal in our DFT code (40 atoms): 9 s on 16 vCPUs (AMD EPYC).", "HSE06 band edges of a bulk crystal in our DFT code (40 atoms): 116 s on 60 vCPUs (AMD EPYC).", "r²SCAN+rVV10 relaxation of a slab in our DFT code, 5 runs (40 to 140 atoms): 48 to 714 s each on 16 vCPUs (AMD EPYC).", "r²SCAN+rVV10 single point of a slab in our DFT code, 5 runs (40 to 140 atoms): 31 to 528 s each on 16 vCPUs (AMD EPYC)."]}